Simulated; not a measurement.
{"series": "Adsorption of SiH2Cl2 on β-Ga₂O₃(010)", "what_changes": "how the surface is ended", "about": "These values are gathered from the members' own records, and the series may have further members that aren't given here. A pair of members is compared in the methods that have both. The methods disagree on it if two put it in opposite orders, each by more than any stated margin, and it's otherwise too close to tell if one is within that margin. Signs are counted likewise. A percentage is null where the mean size is within the margin. Agreement between methods doesn't show that they're right.", "quantities": [{"quantity": "adsorption energy, in eV", "methods_and_checks": ["Plane-wave PAW DFT, with one adsorbate in a periodic slab's cell. A learned potential proposed the poses, r²SCAN+rVV10 relaxed the best, and the other functionals took its lowest structure, which they relaxed again on metals and left as it was elsewhere, so another form may be lower in them. Each value is for the lowest structure found in which the adsorbate stays whole, counted from the clean slab and the free adsorbate, and is negative for binding. A member that reacted in every start, or in effect in its lowest structure, is missing. Reactions weren't searched for and no barrier was calculated, so a member with no remark on a lower product may be only metastable too. Members can also differ in their cell, as each one's coverage shows, and unlike surfaces in their slab's thickness and in how fully they're ended."], "members": [{"member": "bare β-Ga₂O₃(010)", "note": "0.7 per nm²; Si bonded to the surface's O at 1.66 Å; counted from a metastable form of the clean slab; the search also met a lower product of a reaction, at -4.04 eV in r²SCAN+rVV10; its class is unchecked against measurements", "r²SCAN+rVV10": -2.14, "rev-vdW-DF2": -1.8, "RPBE-D3": -1.48, "HSE06-D3": -2.17, "ωB97M-V": -2.17}, {"member": "fluorinated β-Ga₂O₃(010), with 2.9 terminal F and 8.7 bridging F per nm²", "note": "0.7 per nm²; Si bonded to the surface's F at 1.83 Å; counted from a metastable form of the clean slab; the search also met a lower product of a reaction, at -1.74 eV in r²SCAN+rVV10; its class is unchecked against measurements", "r²SCAN+rVV10": -0.9, "rev-vdW-DF2": -0.64, "RPBE-D3": -0.29, "HSE06-D3": -0.82, "ωB97M-V": -0.84}, {"member": "hydroxylated β-Ga₂O₃(010), with 5.8 terminal OH and 5.8 bridging OH per nm²", "note": "0.7 per nm²; Si bonded to the surface's O at 1.77 Å, hydrogen-bonded, with 2 O–H bonds of the slab opened; counted from a metastable form of the clean slab; the search also met a lower product of a reaction, at -1.74 eV in r²SCAN+rVV10; its class is unchecked against measurements", "r²SCAN+rVV10": -1.03, "rev-vdW-DF2": -0.72, "RPBE-D3": -0.48, "HSE06-D3": -1.09, "ωB97M-V": -0.89}], "agreement": {"margin": 0.05, "all methods": {"on_each_member's_sign": {"agree": 3, "disagree": 0}, "on_each_pair's_order": {"agree": 2, "disagree": 0, "too_close_to_tell": 1}}, "rev-vdW-DF2 against r²SCAN+rVV10": {"on_each_member's_sign": {"agree": 3, "disagree": 0}, "on_each_pair's_order": {"agree": 3, "disagree": 0}, "mean_difference": 0.303, "mean_absolute_difference_as_percent_of_the_mean_size": 22.4, "mean_absolute_difference_in_changes_between_members_as_percent_of_their_mean_size": 6.5}, "RPBE-D3 against r²SCAN+rVV10": {"on_each_member's_sign": {"agree": 3, "disagree": 0}, "on_each_pair's_order": {"agree": 3, "disagree": 0}, "mean_difference": 0.607, "mean_absolute_difference_as_percent_of_the_mean_size": 44.7, "mean_absolute_difference_in_changes_between_members_as_percent_of_their_mean_size": 8.9}, "HSE06-D3 against r²SCAN+rVV10": {"on_each_member's_sign": {"agree": 3, "disagree": 0}, "on_each_pair's_order": {"agree": 3, "disagree": 0}, "mean_difference": -0.00333, "mean_absolute_difference_as_percent_of_the_mean_size": 4.2, "mean_absolute_difference_in_changes_between_members_as_percent_of_their_mean_size": 11.3}, "ωB97M-V against r²SCAN+rVV10": {"on_each_member's_sign": {"agree": 3, "disagree": 0}, "on_each_pair's_order": {"agree": 2, "disagree": 0, "too_close_to_tell": 1}, "mean_difference": 0.0567, "mean_absolute_difference_as_percent_of_the_mean_size": 5.7, "mean_absolute_difference_in_changes_between_members_as_percent_of_their_mean_size": 13.7}}}]}